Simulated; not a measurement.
{"material": "MgPdSb", "structure_type": "space group F-43m", "space_group": "F-43m (216)", "method": "Plane-wave PAW DFT, on a perfect, fully ordered crystal. r²SCAN, PBEsol and RPBE each relaxed it at 0 K within its space group, and searched its primitive cell for a lower electronic or magnetic state. Each keeps its own lattice. The main method is r²SCAN, whose lattice and moments any further method takes, with no such search. Spin–orbit coupling is left out unless it's named. The values are thermal means at 295 K over the interpolated bands' Fermi surface, of both spins. ρλ is the resistivity times the mean free path if every state has the same path, and at equal specularity and reflection a lower one usually means that walls and grain boundaries cost less. Its mean is that of the mean conductivity. The ballistic conductance is per area of the named plane. Sheets are counted in the double-zone scheme where the space group sticks bands together. These values have no lab check of their own.", "conventional_cell_by_method": {"r²SCAN": {"a_A": 6.2939}, "PBEsol": {"a_A": 6.267}, "RPBE": {"a_A": 6.409}}, "primitive_cell_in_r²SCAN": {"vectors_A": [[0.0, 3.147, 3.147], [3.147, 0.0, 3.147], [3.147, 3.147, 0.0]], "fractional_sites": [["Mg", 0.0, 0.0, 0.0], ["Pd", 0.25, 0.25, 0.25], ["Sb", 0.5, 0.5, 0.5]]}, "by_method": {"r²SCAN": {"rho_lambda_1e-16_ohm_m2": 11.4, "ballistic_conductance_1e15_S_m2": {"(001)": 0.653, "(110)": 0.64, "(111)": 0.674, "mean over all planes": 0.657}, "area_of_both_spins_per_A2": 26.8, "mean_speed_1e5_m_s": 9.2, "states_per_eV_and_atom": 0.4}, "PBEsol": {"rho_lambda_1e-16_ohm_m2": 11.3, "ballistic_conductance_1e15_S_m2": {"(001)": 0.662, "(110)": 0.647, "(111)": 0.679, "mean over all planes": 0.663}, "area_of_both_spins_per_A2": 27.0, "mean_speed_1e5_m_s": 8.91, "states_per_eV_and_atom": 0.409}, "RPBE": {"rho_lambda_1e-16_ohm_m2": 11.9, "ballistic_conductance_1e15_S_m2": {"(001)": 0.628, "(110)": 0.615, "(111)": 0.643, "mean over all planes": 0.629}, "area_of_both_spins_per_A2": 25.6, "mean_speed_1e5_m_s": 8.42, "states_per_eV_and_atom": 0.439}, "r²SCAN with spin–orbit coupling": {"rho_lambda_1e-16_ohm_m2": 11.8, "ballistic_conductance_1e15_S_m2": {"(001)": 0.621, "(110)": 0.619, "(111)": 0.656, "mean over all planes": 0.633}, "area_of_both_spins_per_A2": 25.8, "mean_speed_1e5_m_s": 8.94, "states_per_eV_and_atom": 0.401}, "LAK": {"rho_lambda_1e-16_ohm_m2": 11.4, "ballistic_conductance_1e15_S_m2": {"(001)": 0.65, "(110)": 0.639, "(111)": 0.674, "mean over all planes": 0.655}, "area_of_both_spins_per_A2": 26.7, "mean_speed_1e5_m_s": 9.31, "states_per_eV_and_atom": 0.395}, "TASK": {"rho_lambda_1e-16_ohm_m2": 11.5, "ballistic_conductance_1e15_S_m2": {"(001)": 0.648, "(110)": 0.639, "(111)": 0.672, "mean over all planes": 0.654}, "area_of_both_spins_per_A2": 26.7, "mean_speed_1e5_m_s": 9.65, "states_per_eV_and_atom": 0.382}, "HSE06": {"rho_lambda_1e-16_ohm_m2": 11.4, "ballistic_conductance_1e15_S_m2": {"(001)": 0.652, "(110)": 0.641, "(111)": 0.674, "mean over all planes": 0.657}, "area_of_both_spins_per_A2": 26.8, "mean_speed_1e5_m_s": 10.3, "states_per_eV_and_atom": 0.355}}, "mean_rho_lambda": {"range_across_methods_as_percent_of_their_mean": 5.3, "over_copper's_in_the_same_functional": {"r²SCAN": 1.74, "PBEsol": 1.73, "RPBE": 1.72, "r²SCAN with spin–orbit coupling": 1.8, "LAK": 1.74, "TASK": 1.75, "HSE06": 1.73}}, "sheets_in_r²SCAN_at_0_K_with_at_least_1_percent_of_the_area": [{"copies": 1, "form": "open", "percent_of_the_area": 54.0, "mean_speed_1e5_m_s": 8.3}, {"copies": 1, "form": "open", "percent_of_the_area": 37.0, "mean_speed_1e5_m_s": 10.1}, {"copies": 1, "form": "closed, around holes", "percent_of_the_area": 8.8, "mean_speed_1e5_m_s": 10.6}], "percent_of_the_projected_states_within_0.1_eV_of_the_Fermi_level_in_r²SCAN": {"Mg s": 2, "Mg p": 4, "Pd s": 3, "Pd p": 7, "Pd d": 23, "Sb s": 3, "Sb p": 58}, "run_times": ["r²SCAN relaxation of the crystal, with a search for lower electronic states, in the DFT code (3 atoms): 27 s on 32 vCPUs (Intel Xeon).", "PBEsol relaxation of the crystal, with a search for lower electronic states, in the DFT code (3 atoms): 18 s on 32 vCPUs (AMD EPYC).", "RPBE relaxation of the crystal, with a search for lower electronic states, in the DFT code (3 atoms): 35 s on 32 vCPUs (AMD EPYC 9755).", "r²SCAN Fermi surface, in the DFT code (3 atoms): 13 s on 16 vCPUs (Intel Xeon 6975P-C).", "PBEsol Fermi surface, in the DFT code (3 atoms): 7 s on 16 vCPUs (AMD EPYC).", "RPBE Fermi surface, in the DFT code (3 atoms): 4 s on 16 vCPUs (AMD EPYC).", "r²SCAN with spin–orbit coupling Fermi surface, in the DFT code (3 atoms): 9 s on 16 vCPUs (AMD EPYC).", "LAK Fermi surface, in the DFT code (3 atoms): 10 s on 16 vCPUs (AMD EPYC 9755).", "TASK Fermi surface, in the DFT code (3 atoms): 12 s on 16 vCPUs (Intel Xeon 6975P-C).", "HSE06 Fermi surface, in the DFT code (3 atoms): 36 s on 16 vCPUs (Intel Xeon)."]}